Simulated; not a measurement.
{"material": "R-3m CaGa₂As₂(20-25) on R3m InSe(0001)", "family": "junctions of semiconductors and insulators", "design": {"substrate": "InSe R3m", "film": "CaGa2As2", "fit": 1}, "method": "One abrupt interface between two stoichiometric slabs in vacuum, at 0 K, with the film strained to the substrate. Indices are on the axes of each space group's standard setting. Each crystal was relaxed beforehand in r²SCAN+rVV10 in VASP. The learned potential PET-MAD ranked its faces and endings, and with D3 chose the arrangement, and but for magnetic metals and some other magnets set the film's thinning and inner displacements and each slab's far face, which DFT holds as they are. r²SCAN+rVV10 in our DFT code (PAW, 480 eV, dipole correction) relaxed up to 6 Å on each side of the interface, and the same atoms of each slab alone, for up to three pairs of endings. The values are those of the pair with the highest work of separation less the cost of its two cuts, which is the potential's less what the bare slabs gain in DFT. Band edges are those of the unstrained bulk crystals in HSE06, plus any spin–orbit shift, lined up by the atoms' potentials in each slab's middle, and followed to the interface along any field there. The spin–orbit shifts of CaGa₂As₂ are HSE06's own, on that build. They're how far the whole zone's edges move, against the mean potential, when the coupling is turned on. The spin–orbit shifts of InSe are from r²SCAN in VASP. A bare slab's levels follow its field only until a band edge reaches the Fermi level, but the dipole follows it all the way, as the joined cell's levels do.", "check_against_measurements": {"summary": "The valence offsets were compared with published measurements on 103 pairs, whatever face was measured, and the conduction offsets on 40, many of them derived from measured gaps. They were 0.91 and 0.93 eV off (root mean square). Half of the valence offsets were within 0.38 eV, but 19 missed by over 1 eV, and the worst by 3.9 eV. Sorted afterwards, those with a face that is said to be made neutral by a partly filled plane, or with a warning of a field, did no better than predicting no change, and those with a gap of over 6 eV were about 1.2 eV off. The work and the dipole are unchecked. About a fifth of the library was added after this comparison: most of its magnets, ordered alloys and semimetals, every crystal of over 24 atoms, and those with Pr, Nd or a noble gas.", "properties": {"valence offset": {"bar": "missed, with a mean error in a change of 0.92 eV, against a bar of 0.35 and 1.76 for predicting no change", "least_change_taken_as_resolved": "0.95 eV"}, "conduction offset": {"bar": "missed, with a mean error in a change of 0.70 eV, against a bar of 0.35 and 1.42 for predicting no change", "least_change_taken_as_resolved": "0.95 eV"}}}, "known_limit": "Our DFT code often warns that a k-mesh, which is shifted off Γ, lacks the crystal's symmetry. For 107 bulk crystals with that warning, the HSE06 gaps were within 0.1 eV of VASP's. Its effect on the slabs is untested.", "warnings": ["Nothing tests how far the two crystals would react in time, or whether this interface could be grown. Other faces, endings or oxygen contents can give very different values."], "caution": "Some of these results are doubtful; see the notes after them.", "substrate": {"formula": "InSe", "space_group": "R3m", "lattice_lengths_A": [4.022, 4.022, 25.297], "face": "(0001)", "cells_in_the_ending": 1, "outer_planes_before_relaxing": "Se, In at 1.3 Å", "on_the_relaxed_bare_face": "each element's outermost atom lies at a depth of 0.0 Å for Se and 1.3 Å for In", "hse06_gap_eV": 1.12, "r2scan_rvv10_gap_without_spin_orbit_coupling_eV": 0.8, "spin_orbit_coupling_included": true, "bare_ionisation_energy_eV": 5.68, "bare_electron_affinity_eV": 4.55}, "film": {"formula": "CaGa2As2", "space_group": "R-3m", "lattice_lengths_A": [3.976, 3.976, 24.89], "face": "(20-25)", "cells_in_the_ending": 1, "outer_planes_before_relaxing": "Ga, As at 0.8 Å, Ca at 1.2 Å, GaAs at 1.6 Å", "on_the_relaxed_bare_face": "each element's outermost atom lies at a depth of 0.0 Å for Ga, 0.1 Å for As and 0.5 Å for Ca", "note": "The lattice lengths are the unstrained crystal's, and the bare levels the strained film's.", "hse06_gap_eV": 0.4, "r2scan_rvv10_gap_without_spin_orbit_coupling_eV": 0.18, "spin_orbit_coupling_included": true, "bare_ionisation_energy_eV": null, "bare_electron_affinity_eV": null}, "fit": "1 cell of CaGa₂As₂(20-25) on 5 of InSe(0001), with [1-210] along [1-210], in 70.0 Å² and 130 atoms; the film is strained by +1.1% and −0.8% in the plane and +0.1% along its normal", "values": {"valence_offset_eV": 1.5, "conduction_offset_eV": 0.78, "work_of_separation_J_per_m2": 0.28, "shortest_distance_across_A": 2.64, "interface_dipole_eV": -0.87, "alignment": "a broken gap (type III), with the lower conduction edge in InSe and the higher valence edge in CaGa₂As₂"}, "standard_errors": {"valence_offset_eV": 0.2, "conduction_offset_eV": 0.2, "interface_dipole_eV": 0.2}, "definitions": {"valence_offset_eV": "The film's valence edge less the substrate's.", "conduction_offset_eV": "The film's conduction edge less the substrate's.", "work_of_separation_J_per_m2": "The energy to part the interface into two relaxed slabs, with the film still strained.", "shortest_distance_across_A": "The shortest distance between an atom of the substrate and one of the film.", "interface_dipole_eV": "How far joining raises the film's levels against the substrate's, from where a common vacuum level puts them.", "standard_errors": "Rough allowances for tied endings, a field in a slab, charge in r²SCAN's bands or a semimetal's gap on the k-mesh. They aren't statistical, and leave out the method's own error."}, "search": ["the learned potential PET-MAD, with D3's dispersion, relaxed 32 placings, and has a work of separation of 0.42 J/m² for this one", "InSe ends, before relaxing and in one cell of its face, in Se, In at 1.3 Å", "CaGa₂As₂ ends, before relaxing and in one cell of its face, in Ga, As at 0.8 Å, Ca at 1.2 Å, GaAs at 1.6 Å"], "other_endings": [], "bonding": "shortest distance across 2.64 Å (Ga–Se, the film's atom first); contacts within 1.17 times their covalent radii and 0.7 Å of both atoms' shortest: Ga–Se 1.4 per nm² at 2.64 Å, Ca–Se 2.9 per nm² at 3.33–3.37 Å", "structure": {"cell_A": [[4.022, 0.0, 0.0], [-2.011, 17.416, 0.0], [0.0, 0.0, 60.48]], "symbols": "Se In In Se Se In In Se Se In In Se Se In In Se Se In In Se Se In In Se Se In In Se Se In In Se Se In In Se Se In In Se Se In In Se Se In In Se Se In In Se Se In In Se Se In In Se Ga As Ca Ga As As Ga Ca Ga As As Ga Ca Ga As As Ga Ca Ga As As Ga Ca Ga As As Ga Ca Ga As As Ga Ca Ga As As Ga Ca Ga As As Ga Ca Ga As As Ga Ca Ga As As Ga Ca Ga As As Ga Ca Ga As As Ga Ca Ga As As Ga Ca As Ga", "substrate_atoms": 60, "positions_from_the_learned_potential_A": [[2.02, 3.49, 7.0], [0.0, 2.33, 8.27], [-0.0, 2.32, 11.07], [4.02, 0.0, 12.34], [-0.0, 2.32, 15.44], [2.01, 1.16, 16.71], [2.01, 1.16, 19.5], [0.0, 2.32, 20.77], [2.01, 1.16, 23.87], [2.01, 17.41, 25.1], [2.03, 3.62, 27.84], [2.03, 1.28, 29.11], [0.0, 6.97, 7.0], [2.02, 5.81, 8.27], [2.01, 5.81, 11.07], [2.01, 3.48, 12.34], [2.01, 5.81, 15.44], [0.0, 4.64, 16.71], [0.0, 4.64, 19.5], [2.01, 5.81, 20.77], [-0.0, 4.64, 23.87], [2.01, 3.5, 25.1], [0.01, 6.96, 27.92], [0.01, 4.63, 29.2], [2.02, 10.46, 7.0], [0.0, 9.29, 8.27], [0.0, 9.29, 11.07], [0.0, 6.97, 12.34], [-0.0, 9.29, 15.44], [2.01, 8.13, 16.71], [2.01, 8.13, 19.5], [0.0, 9.29, 20.77], [2.01, 8.13, 23.87], [-0.0, 6.97, 25.12], [2.03, 10.36, 28.04], [2.03, 8.03, 29.29], [0.0, 13.94, 7.0], [2.02, 12.78, 8.27], [2.01, 12.77, 11.07], [2.01, 10.45, 12.34], [2.01, 12.77, 15.44], [0.0, 11.61, 16.71], [0.0, 11.61, 19.5], [2.01, 12.77, 20.77], [-0.0, 11.61, 23.87], [2.01, 10.45, 25.17], [0.02, 13.69, 27.93], [0.02, 11.5, 29.43], [0.0, 0.01, 7.0], [0.0, 16.26, 8.27], [0.0, 16.25, 11.07], [0.0, 13.93, 12.34], [0.0, 16.25, 15.44], [2.01, 15.09, 16.71], [2.01, 15.09, 19.5], [0.0, 16.25, 20.77], [2.01, 15.09, 23.87], [-0.0, 13.92, 25.12], [-1.99, 17.33, 27.91], [2.03, 14.92, 29.2], [2.02, 4.22, 52.82], [0.01, 2.97, 53.48], [2.02, 0.45, 52.95], [0.01, 12.05, 52.23], [2.02, 15.76, 52.73], [2.02, 10.59, 51.96], [0.01, 14.52, 51.94], [0.01, 8.45, 51.43], [0.01, 2.67, 50.87], [2.02, 6.13, 51.25], [2.02, 1.33, 50.2], [0.01, 4.96, 50.13], [2.02, 16.55, 49.8], [2.02, 10.81, 49.39], [0.02, 14.42, 49.35], [0.01, 9.46, 48.65], [2.03, 13.11, 48.57], [2.03, 7.34, 48.15], [2.03, 1.55, 47.72], [0.02, 5.18, 47.7], [0.01, 0.23, 46.98], [2.03, 3.86, 46.95], [0.02, 15.49, 46.52], [0.01, 9.7, 46.09], [2.03, 13.33, 46.07], [2.02, 8.38, 45.35], [0.02, 12.01, 45.32], [0.02, 6.22, 44.89], [0.01, 0.43, 44.47], [2.03, 4.06, 44.44], [0.01, 16.53, 43.72], [0.02, 2.74, 43.69], [2.03, 14.37, 43.26], [2.03, 8.58, 42.84], [0.02, 12.21, 42.81], [0.01, 7.26, 42.09], [2.03, 10.89, 42.06], [2.03, 5.11, 41.63], [0.01, 16.73, 41.21], [0.02, 2.95, 41.18], [2.02, 15.41, 40.46], [2.03, 1.63, 40.43], [0.02, 13.25, 40.0], [0.01, 7.47, 39.58], [2.03, 11.1, 39.55], [2.02, 6.15, 38.83], [0.02, 9.78, 38.8], [0.02, 3.99, 38.37], [2.03, 15.62, 37.95], [2.03, 1.83, 37.92], [0.01, 14.3, 37.2], [0.02, 0.51, 37.17], [2.02, 12.18, 36.7], [2.03, 6.41, 36.32], [0.01, 10.06, 36.23], [0.02, 5.09, 35.59], [2.02, 8.71, 35.5], [2.03, 2.93, 35.11], [0.01, 14.53, 34.73], [0.02, 0.77, 34.7], [2.02, 13.37, 33.6], [0.02, 16.85, 34.14], [0.01, 11.1, 33.22], [0.01, 4.99, 33.02], [2.02, 8.92, 32.95], [2.02, 3.75, 32.29], [0.01, 7.46, 32.67], [0.01, 1.66, 31.71], [0.01, 16.6, 31.69], [2.02, 15.2, 31.83]], "relaxed_positions_A": [[2.02, 3.49, 7.0], [0.0, 2.33, 8.27], [0.0, 2.32, 11.07], [4.02, 0.0, 12.34], [0.0, 2.32, 15.44], [2.01, 1.16, 16.71], [2.01, 1.16, 19.5], [0.0, 2.32, 20.77], [2.01, 1.16, 23.87], [2.01, 17.44, 25.13], [2.03, 3.56, 27.86], [2.06, 1.24, 29.13], [0.0, 6.97, 7.0], [2.02, 5.81, 8.27], [2.01, 5.81, 11.07], [2.01, 3.48, 12.34], [2.01, 5.81, 15.44], [0.0, 4.64, 16.71], [0.0, 4.64, 19.5], [2.01, 5.81, 20.77], [0.0, 4.64, 23.87], [2.01, 3.48, 25.11], [0.01, 6.92, 27.91], [0.02, 4.63, 29.19], [2.02, 10.46, 7.0], [0.0, 9.29, 8.27], [0.0, 9.29, 11.07], [0.0, 6.97, 12.34], [0.0, 9.29, 15.44], [2.01, 8.13, 16.71], [2.01, 8.13, 19.5], [0.0, 9.29, 20.77], [2.01, 8.13, 23.87], [0.0, 6.97, 25.13], [2.02, 10.34, 27.97], [2.02, 8.02, 29.24], [0.0, 13.94, 7.0], [2.02, 12.78, 8.27], [2.01, 12.77, 11.07], [2.01, 10.45, 12.34], [2.01, 12.77, 15.44], [0.0, 11.61, 16.71], [0.0, 11.61, 19.5], [2.01, 12.77, 20.77], [0.0, 11.61, 23.87], [2.01, 10.46, 25.15], [0.03, 13.7, 27.9], [0.01, 11.46, 29.31], [0.0, 0.01, 7.0], [0.0, 16.26, 8.27], [0.0, 16.25, 11.07], [0.0, 13.93, 12.34], [0.0, 16.25, 15.44], [2.01, 15.09, 16.71], [2.01, 15.09, 19.5], [0.0, 16.25, 20.77], [2.01, 15.09, 23.87], [-0.0, 13.93, 25.13], [-1.96, 17.28, 27.93], [2.03, 14.88, 29.24], [2.01, 4.27, 52.9], [0.0, 3.01, 53.57], [2.02, 0.49, 53.03], [0.0, 12.1, 52.32], [2.02, 15.8, 52.81], [2.02, 10.63, 52.05], [0.01, 14.57, 52.02], [0.01, 8.5, 51.51], [0.01, 2.71, 50.96], [2.02, 6.17, 51.33], [2.02, 1.38, 50.28], [0.01, 5.01, 50.21], [2.02, 16.6, 49.88], [2.02, 10.86, 49.48], [0.01, 14.46, 49.43], [0.01, 9.5, 48.74], [2.02, 13.16, 48.65], [2.02, 7.38, 48.23], [2.02, 1.6, 47.81], [0.01, 5.23, 47.78], [0.01, 0.28, 47.06], [2.02, 3.91, 47.03], [0.01, 15.53, 46.6], [0.01, 9.75, 46.18], [2.02, 13.38, 46.15], [2.02, 8.43, 45.43], [0.01, 12.06, 45.4], [0.01, 6.27, 44.97], [0.01, 0.48, 44.55], [2.02, 4.11, 44.52], [0.01, 16.58, 43.8], [0.01, 2.79, 43.77], [2.02, 14.42, 43.34], [2.02, 8.63, 42.92], [0.01, 12.26, 42.89], [0.01, 7.31, 42.17], [2.02, 10.94, 42.14], [2.02, 5.15, 41.71], [0.01, 16.78, 41.29], [0.01, 2.99, 41.26], [2.02, 15.46, 40.54], [2.02, 1.67, 40.51], [0.01, 13.3, 40.08], [0.01, 7.51, 39.66], [2.02, 11.14, 39.63], [2.02, 6.19, 38.91], [0.01, 9.82, 38.88], [0.01, 4.04, 38.45], [2.02, 15.66, 38.03], [2.02, 1.88, 38.0], [0.01, 14.34, 37.28], [0.01, 0.56, 37.25], [2.02, 12.22, 36.79], [2.02, 6.44, 36.39], [0.01, 10.08, 36.32], [0.01, 5.15, 35.61], [2.02, 8.74, 35.6], [2.02, 2.96, 35.15], [0.01, 14.52, 34.82], [0.01, 0.78, 34.79], [2.02, 13.33, 33.79], [0.01, 16.85, 34.2], [0.01, 11.08, 33.41], [0.01, 4.96, 33.01], [2.02, 8.87, 33.06], [2.02, 3.73, 32.3], [0.01, 7.41, 32.76], [0.01, 1.57, 31.79], [0.01, 16.58, 31.78], [2.02, 15.11, 31.87]], "largest_force_eV_per_A": 0.06}, "notes_on_the_results": {"warnings": ["The slab of CaGa₂As₂ carries a field, by which its levels are put 0.37 eV higher at the interface than in its middle. The values are less sure for that.", "Alone, the slab of CaGa₂As₂ has states deep in its gap, as a face that isn't fully reconstructed does. Its bare levels, the dipole and the work may therefore be far from a real surface's, and so may the line-up where the crystals hardly bond.", "In r²SCAN's narrower gaps the two crystals' bands overlap, so charge that passes between them may make the offsets too small.", "The joined cell has rearranged, moving an atom of Ga in CaGa₂As₂ by 1.3 Å, and another search could end elsewhere.", "The comparison with measurements had no search of the whole zone, and took every spin–orbit shift from r²SCAN, so it doesn't test how the edges of CaGa₂As₂ are found here."], "why_null": "Values of bare_ionisation_energy_eV and bare_electron_affinity_eV that aren't known to be sound are left out."}, "run_times": ["structure search with the learned potential PET-MAD and D3 (130 atoms): 180 s on 16 vCPUs (AMD EPYC).", "r²SCAN+rVV10 potentials and edges of a bulk crystal in our DFT code, 2 runs (4 to 5 atoms): 6 to 8 s each on 16 vCPUs (AMD EPYC, Intel Xeon).", "HSE06 band edges of a bulk crystal in our DFT code, 2 runs (4 to 5 atoms): 13 to 18 s each on 16 vCPUs (AMD EPYC).", "r²SCAN+rVV10 relaxation of a slab in our DFT code, 3 runs (60 to 130 atoms): 114 to 1,138 s each on 16 vCPUs (AMD EPYC, Intel Xeon).", "r²SCAN+rVV10 single point of a slab in our DFT code, 3 runs (60 to 130 atoms): 91 to 235 s each on 16 vCPUs (AMD EPYC, Intel Xeon).", "HSE06 band edges of InSe, at listed points and over the zone, in our DFT code (4 atoms): 20 s on 16 vCPUs (AMD EPYC).", "HSE06 band edges of CaGa₂As₂, at listed points and over the zone, in our DFT code (5 atoms): 14 s on 16 vCPUs (AMD EPYC).", "HSE06 band edges of CaGa₂As₂ over the zone, without and with spin–orbit coupling, each started from r²SCAN, in our DFT code (5 atoms): 133 s on 16 vCPUs (Intel Xeon)."]}